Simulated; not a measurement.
{"formula": "La5O4(TeO3)2Br3", "space_group": "C2/m", "property": "band gap", "method": {"name": "HSE06, without phonons or spin–orbit coupling, but for the values that name the coupling", "program": "dft", "known_error": "In our tests on crystals other than halides to which it gave 4 to 6 eV, HSE06 missed 14 measured band gaps by 0.4 eV on average, nearly always too narrow, and 28 edges of absorption by as much, either way."}, "notes": ["HSE06's band edges were sought on its k-mesh, at points where the ground state's bands lie at or near their edges, and where its own levels pointed to a narrower gap. So a place that symmetry doesn't fix is usually taken from those bands, and is only rough.", "The change that spin–orbit coupling makes to the gap is from HSE06 made self-consistent with it.", "Coordinates of k are in the reciprocal axes of the conventional cell."], "structure": {"cell": {"a": 13.117, "b": 5.753, "c": 10.514, "beta": 93.84}, "sites": [["La", "2a", 0, 0, 0], ["La", "4i", 0.2962, 0, 0.104], ["La", "4i", 0.3857, 0, 0.7699], ["Te", "4i", 0.0726, 0, 0.6834], ["Br", "2d", 0, 0.5, 0.5], ["Br", "4i", 0.1812, 0, 0.3673], ["O", "4i", 0.2082, 0, 0.7437], ["O", "8j", 0.0391, 0.2394, 0.798], ["O", "8j", 0.1488, 0.2533, 0.0573]], "relaxed_in": "r²SCAN", "starting_structure": "a guess, made by putting other elements into another crystal's structure, and relaxing or resizing it with learned potentials"}, "values": {"band_gap_eV": 4.72, "gap_type": "indirect, but nearly direct", "valence_top_at": "near k = (0, 0.49, 0)", "conduction_bottom_at": "near k = (0.03, 0.51, −0.5)", "least_direct_gap_eV": 4.74, "least_direct_gap_at": "near k = (0.03, 0.51, −0.5)", "band_gap_with_spin_orbit_eV": 4.65, "least_direct_gap_with_spin_orbit_eV": 4.67}, "ground_state": {"method": "r²SCAN", "program": "dft", "energy_above_hull_meV_per_atom": 0, "band_gap_eV": 3.99, "band_gap_with_spin_orbit_eV": 3.91, "magnetic_order": "none"}, "notes_on_the_results": {"notes": ["At their nearest, the two edges' k-points lie 0.30 Å⁻¹ apart."]}, "run_times": {"this_property": ["HSE06 single point with band energies, 2 runs (20 atoms): 18 s (24 k-points, bands at 7 k-points) and 21 s (12 k-points, bands at 2 k-points) on 16 vCPUs.", "HSE06+SOC single point with band energies (20 atoms, 12 k-points, bands at 2 k-points): 97 s on 32 vCPUs (Intel Xeon).", "Together these used 62 vCPU-minutes."]}}